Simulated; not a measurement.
{"title": "Diffusion of Pt through MoSi₂, as an interstitial", "series": ["Guests in MoSi₂, between the sites", "Pt in silicides, between the sites"], "method": "Plane-wave PAW DFT in our DFT code, in a neutral periodic cell of the ideal crystal, of fixed size, at 0 K, with no zero-point energy or spin–orbit coupling. The learned potentials PET-MAD-S 1.6 and PET-OMat-S 1.0 proposed starting structures, and give none of the values. r²SCAN relaxed them with quicker settings: a 2×2×2 k-mesh, a smearing of 0.2 eV, coarser grids, larger cores for a host's late metals, and plane waves that fade out around 390 eV. r²SCAN's energies are single points at those structures, on a 5×5×5 mesh (interpolated from a coarser one) with that cutoff at 570 eV and a search for lower electronic and magnetic states, and are extrapolated from a smearing of 0.1 eV to none. PBEsol, RPBE and optB86b-vdW gave single points on the coarse mesh, with spin only where r²SCAN has moments and with those structures stretched to each one's own lattice, and take r²SCAN's correction for the mesh.", "search": "As the barrier was high, each potential led a search of its own. In the one that is kept, the potential found 9 forms and tried 44 paths between them. Over both, r²SCAN made 21 relaxations, screened the saddles that could matter by single points, and made 16 climbing-image elastic bands, from bent starts. No saddle's vibrations were calculated. The search lets the guest push out a host atom that stays near, but adds no other defect to the ideal crystal. This is diffusion through the perfect lattice, while in a real film grain boundaries are often much faster.", "definitions": "The migration barrier is the highest saddle of the lowest path found on which the guest can travel without end, over the defect's lowest form. The highest saddle over the guest's own element is the solution energy plus the barrier. The guest comes from face-centred cubic Pt. A relaxation volume is by how much the defect would swell the crystal at a fixed shape (which the bulk modulus also assumes), and directions are on the conventional cell's three axes.", "known_errors": "Interstitials' barriers in compounds haven't been checked against measurements. In tests, a final mesh 1.6 times as dense moved 9 barriers by 0.01 eV on average (0.4% of their size, and 0.03 eV at most), and 21 vacancies' formation energies by 0.03 eV on average (1.4% of their size, and 0.13 eV at most). Cells of twice the size moved 14 barriers by 0.09 eV on average (3.0% of their size, and 0.39 eV at most), and 12 vacancies' formation energies by 0.07 eV on average (2.3% of their size, and 0.29 eV at most). VASP in our DFT code's place moved 7 barriers by 0.01 eV on average (0.3% of their size, and 0.02 eV at most), and 4 vacancies' formation energies by 0.01 eV on average (0.3% of their size, and 0.02 eV at most). The search can miss a lower path or form. Of 53 routes that a test searched again, twice as hard and with other potentials, 4 ended with a saddle or a resting form over 0.1 eV lower, and 2 with one that much higher, by up to 23% of the barrier. ", "host": {"name": "MoSi₂", "structure": "tetragonal MoSi₂ type", "space_group": "I4/mmm (139)", "r²SCAN lattice constants, Å": [3.202, 3.202, 7.819], "r²SCAN bulk modulus, GPa": 219, "supercell": "192 sites, at least 15.01 Å from their images", "formation energy, eV per atom": {"r²SCAN": -0.47, "PBEsol": -0.6, "RPBE": -0.46, "optB86b-vdW": -0.46}, "r²SCAN mean Bader charges, e": {"Mo": 0.15, "Si": -0.08}, "r²SCAN chemical potentials, in eV from the pure elements'": {"Mo-rich": {"Mo": 0.0, "Si": -0.71}, "Si-rich": {"Mo": -1.41, "Si": 0.0}}}, "values": {"migration barrier, eV": {"r²SCAN": 3.35, "PBEsol": 3.28, "RPBE": 3.11, "optB86b-vdW": 3.12}, "solution energy, eV": {"r²SCAN": 3.87, "PBEsol": 3.95, "RPBE": 3.64, "optB86b-vdW": 3.64}, "highest saddle over the guest's own element, eV": {"r²SCAN": 7.22, "PBEsol": 7.23, "RPBE": 6.75, "optB86b-vdW": 6.76}, "directions": "That barrier is for travel within the (0 0 1) plane or any equivalent.", "migration barrier in all three dimensions (an upper bound), eV": {"r²SCAN": 4.01, "PBEsol": 3.87, "RPBE": 3.69, "optB86b-vdW": 3.74}, "agreement": "r²SCAN, PBEsol, RPBE and optB86b-vdW put the migration barrier from 3.11 to 3.35 eV, a spread of 7% of r²SCAN's value."}, "rates": {"about": "Each is log₁₀ of a rate in s⁻¹, as ν exp(−E/kT) with that functional's energy. ν is 4.5 THz, the frequency in a sine-shaped well of the limiting hop's r²SCAN height, length and mass. That leaves out the entropy and the number of equivalent hops, which can add two or more decades, and an error of 0.1 eV is 0.75 decades at 400 °C.", "one interstitial's passages over the highest saddle": {"100 °C": {"r²SCAN": -32.6, "PBEsol": -31.6, "RPBE": -29.3, "optB86b-vdW": -29.5}, "400 °C": {"r²SCAN": -12.4, "PBEsol": -11.9, "RPBE": -10.6, "optB86b-vdW": -10.7}, "800 °C": {"r²SCAN": -3.1, "PBEsol": -2.7, "RPBE": -1.9, "optB86b-vdW": -2.0}}}, "the lowest form, in r²SCAN": {"form": "The guest lies off the sites, 1.73 Å from the nearest.", "guest's nearest atoms' distances, Å": {"Si": [2.19, 2.19, 2.19, 2.19], "Mo": [2.67, 2.67, 2.67, 2.67]}, "guest's Bader charge, e": -2.98, "guest's Bader volume, Å³": 21.1, "guest's moment, μB": 0.0, "relaxation volume, Å³": 28.2, "atoms around the guest (x y z from it, Å)": "Si -2.08 0.00 -0.69; Si 0.00 -2.08 0.69; Si 0.00 2.08 0.69; Si 2.08 0.00 -0.69; Mo -1.71 0.00 2.05; Mo 1.71 0.00 2.05; Mo 0.00 -1.71 -2.05; Mo 0.00 1.71 -2.05"}, "the highest saddle, in r²SCAN": {"on a hop in which": "an atom of Si moves 2.29 Å, the guest moves 1.71 Å and an atom of Si moves 1.7 Å", "guest's nearest atoms' distances, Å": {"Si": [2.26, 2.26, 2.31, 2.49], "Mo": [2.59, 2.69, 2.69]}, "guest's moment, μB": 0.0, "relaxation volume, Å³": 32.0, "atoms around the guest (x y z from it, Å)": "Si 0.83 1.85 -1.00; Si 0.83 -1.85 -1.00; Si -0.99 0.00 2.09; Si 2.46 0.00 0.41; Mo -0.89 0.00 -2.43; Mo 0.84 1.79 1.83; Mo 0.84 -1.79 1.83; Si -2.33 1.54 -0.92; Si -2.33 -1.55 -0.92; Mo 2.41 0.00 -2.23; Si -0.82 3.23 0.41; Si -0.82 -3.23 0.41; Mo -2.51 1.72 1.70; Mo -2.51 -1.73 1.70"}, "path": {"about": "Energies here are r²SCAN's with the quicker settings, over form A, which is the lowest with the final ones. These hops can be repeated without end, and each round advances the guest by 3.2 Å along [0 1 0] on average.", "forms": {"A": {"energy, eV": 0.0, "form": "The guest lies off the sites, 1.73 Å from the nearest."}, "B": {"energy, eV": 2.18, "form": "The guest is on a site of Si, 0.1 Å from its centre. An atom of Si (3.7 Å from the guest) lies off the sites, 2.19 Å from an atom of Si."}}, "hops": [{"from": "A", "to": "B", "in which": "an atom of Si moves 2.29 Å, the guest moves 1.71 Å and an atom of Si moves 1.7 Å", "top, eV": 3.34}, {"from": "B", "to": "B", "in which": "an atom of Si moves 1.49 Å and an atom of Si moves 1.49 Å", "top, eV": 2.93}, {"from": "B", "to": "A", "in which": "an atom of Si moves 2.29 Å, the guest moves 1.71 Å and an atom of Si moves 1.7 Å", "top, eV": 3.34}]}, "run_times": ["r²SCAN relaxation of the perfect supercell, in our DFT code (192 atoms): 129 s on 16 vCPUs (AMD EPYC).", "r²SCAN single points at the full cutoff, on the fine mesh with a search for lower electronic states, and on the coarse mesh, in our DFT code, 5 runs (192 to 193 atoms): 966 to 2,776 s each on 32 vCPUs (AMD EPYC, Intel Xeon).", "single points in PBEsol, RPBE, optB86b-vdW, in our DFT code, 2 runs (192 to 193 atoms): 462 to 1,444 s each on 8 vCPUs (AMD EPYC).", "relaxations of a reference crystal or molecule in each functional, in our DFT code, 8 runs (1 to 8 atoms): 11 to 148 s each on 8 vCPUs (AMD EPYC, Intel Xeon).", "a search for forms and paths with the learned potential PET-OMat-S 1.0, which only proposes structures (193 atoms): 1,121 s on 8 vCPUs (AMD EPYC).", "a stretch of the search for the lowest path, which is many r²SCAN relaxations and elastic bands, in our DFT code, 9 runs (193 atoms): 2 to 4,746 s each on 16 vCPUs (AMD EPYC, Intel Xeon).", "a search for forms and paths with the learned potential PET-MAD-S 1.6, which only proposes structures (193 atoms): 1,188 s on 8 vCPUs (Intel Xeon)."]}